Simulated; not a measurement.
{"formula": "Nb4CoNi", "space_group": "I422", "property": "phonon spectrum", "method": {"name": "harmonic phonons by finite displacements in r²SCAN", "program": "The DFT code for the forces and phonopy 4.13 for the interpolation, with our own scripts for the force constants and sums", "known_error": "In our tests on crystals that r²SCAN makes metals without moments, the entropy at 298 K was typically 2% from the measured one and at worst 13% too low (13 crystals), the highest optical frequency at Γ, without any longitudinal shift, typically 4% and at worst 14% (14), and the zone's boundary wasn't tested."}, "notes": ["The force constants are from frozen waves at 8 distinct wavevectors, on a superlattice that is at least 12 Å across.", "The electrons are smeared by 0.15 eV, which weakens any anomaly that comes from the Fermi surface.", "The sums over the modes are given whether or not the crystal survives to each temperature, and leave out anharmonicity, thermal expansion and the electrons' part.", "The k-points can move a metal's low modes far: in our tests a denser mesh raised one by half in one metal, and made a large imaginary one real in another.", "An instability that the Fermi surface causes between the calculated wavevectors could be missed, as could a weak one to a uniform strain.", "The Debye temperature is that of a Debye spectrum with the same mean frequency, and can lie far from the usual one, which rests on the sound waves.", "The dispersion's lines are in the reciprocal axes of the conventional cell, and run from Γ up to the wave that doubles the primitive cell. A point with * is interpolated, which is least sure for the lowest branches, and can make a real mode imaginary.", "Wavevectors q are in the reciprocal axes of the conventional cell. After ≡ comes the shortest equivalent one."], "structure": {"cell": {"a": 6.141, "c": 4.926}, "sites": [["Nb", "8j", 0.1591, 0.6591, 0.25], ["Co", "2a", 0, 0, 0], ["Ni", "2b", 0, 0, 0.5]], "relaxed_in": "r²SCAN", "starting_structure": "a guess, made by putting other elements into another crystal's structure, and relaxing or resizing it with learned potentials"}, "values": {"has_imaginary_modes": false, "highest_frequency_cm-1": 317, "optical_frequencies_at_gamma_cm-1": [96, 139, 139, 140, 164, 164, 166, 182, 204, 222, 222, 231, 259, 259, 314], "frequencies_at_zone_boundary_cm-1": {"q = (1/2, 1/2, 0)": [76, 96, 105, 107, 149, 150, 164, 178, 181, 182, 184, 193, 193, 199, 219, 233, 259, 316], "q = (1/2, 0, 1/2)": [96, 100, 114, 122, 139, 141, 150, 160, 180, 188, 196, 198, 204, 219, 239, 243, 255, 264], "q = (0, 0, 1) ≡ (1, 0, 0)": [119, 119, 128, 133, 133, 148, 152, 152, 174, 174, 185, 202, 205, 205, 229, 243, 243, 316]}, "dispersion_cm-1": {"(ζ, 0, 0)": {"ζ = 0": [0, 0, 0, 96, 139, 139, 140, 164, 164, 166, 182, 204, 222, 222, 231, 259, 259, 314], "ζ = 1/4*": [26, 41, 78, 110, 136, 139, 141, 165, 165, 167, 182, 202, 218, 219, 228, 256, 256, 315], "ζ = 1/2*": [61, 77, 127, 129, 134, 147, 151, 161, 169, 173, 180, 194, 212, 213, 220, 249, 250, 317], "ζ = 3/4*": [100, 107, 123, 134, 140, 145, 153, 168, 174, 180, 183, 188, 206, 211, 219, 244, 246, 316], "ζ = 1": [119, 119, 128, 133, 133, 148, 152, 152, 174, 174, 185, 202, 205, 205, 229, 243, 243, 316]}, "(ζ, ζ, 0)": {"ζ = 0": [0, 0, 0, 96, 139, 139, 140, 164, 164, 166, 182, 204, 222, 222, 231, 259, 259, 314], "ζ = 1/8*": [18, 29, 56, 104, 134, 139, 144, 162, 166, 166, 182, 203, 219, 222, 230, 256, 259, 315], "ζ = 1/4*": [40, 56, 107, 119, 124, 136, 156, 158, 167, 173, 183, 200, 210, 221, 224, 247, 259, 316], "ζ = 3/8*": [62, 82, 107, 124, 139, 151, 154, 166, 170, 182, 183, 194, 201, 213, 220, 238, 259, 316], "ζ = 1/2": [76, 96, 105, 107, 149, 150, 164, 178, 181, 182, 184, 193, 193, 199, 219, 233, 259, 316]}, "(0, 0, ζ)": {"ζ = 0": [0, 0, 0, 96, 139, 139, 140, 164, 164, 166, 182, 204, 222, 222, 231, 259, 259, 314], "ζ = 1/4*": [46, 49, 98, 133, 135, 138, 140, 159, 162, 165, 205, 207, 219, 222, 223, 250, 257, 302], "ζ = 1/2*": [90, 91, 126, 136, 138, 144, 153, 153, 159, 184, 198, 207, 212, 214, 235, 250, 250, 264], "ζ = 3/4*": [115, 118, 128, 132, 135, 136, 147, 158, 160, 194, 197, 198, 201, 206, 223, 233, 249, 297], "ζ = 1": [119, 119, 128, 133, 133, 148, 152, 152, 174, 174, 185, 202, 205, 205, 229, 243, 243, 316]}}, "density_of_states": {"bin_width_cm-1": 20, "percent_of_modes": [0, 0, 1, 2, 4, 8, 13, 13, 9, 12, 16, 6, 9, 1, 2, 3]}, "mean_frequency_cm-1": 177, "mean_frequency_by_element_cm-1": {"Nb": 159, "Co": 204, "Ni": 222}, "debye_temperature_of_the_mean_frequency_K": 340, "widest_gap_cm-1": 0, "zero_point_energy_meV_per_atom": 32.9, "vibrational_free_energy_meV_per_atom": {"50 K": 33, "100 K": 30, "200 K": 13, "298 K": -14, "600 K": -141, "1000 K": -368}, "vibrational_entropy_J_per_K_mol_atoms": {"50 K": 2.1, "100 K": 9.2, "200 K": 22.2, "298 K": 31.2, "600 K": 48.0, "1000 K": 60.6}, "isochoric_heat_capacity_J_per_K_mol_atoms": {"50 K": 5.5, "100 K": 15.0, "200 K": 21.6, "298 K": 23.4, "600 K": 24.5, "1000 K": 24.8}, "isochoric_specific_heat_at_298_K_J_per_g_K": 0.286, "mean_on_site_force_constant_N_per_m": {"Nb": 151, "Co": 155, "Ni": 182}, "rms_displacement_along_one_axis_at_298_K_Å": {"Nb": 0.072, "Co": 0.07, "Ni": 0.068}, "rms_displacement_along_one_axis_at_0_K_Å": {"Nb": 0.036, "Co": 0.039, "Ni": 0.038}, "rms_displacement_by_axis_at_298_K_Å": {"Nb": {"c": 0.069, "perpendicular to c": 0.074}, "Co": {"c": 0.059, "perpendicular to c": 0.075}, "Ni": {"c": 0.06, "perpendicular to c": 0.072}}}, "ground_state": {"method": "r²SCAN", "program": "dft", "energy_above_hull_meV_per_atom": 0, "magnetic_order": "none"}, "notes_on_the_results": {"notes": ["The zone's boundary is listed only where a wave doubles the cell. The softest mode there has 100% of its kinetic energy on Nb, and moves the atoms mostly perpendicular to c. Nb moves furthest.", "The spectrum has no gap wider than 6 cm⁻¹."]}, "run_times": {"this_property": ["r²SCAN single point (6 atoms, 1,536 k-points): 20 s on 4 vCPUs (AMD EPYC).", "r²SCAN single point, 49 runs: from 18 s (6 atoms, 1,536 k-points) to 2.8 min (36 atoms, 256 k-points) on 16 vCPUs (AMD EPYC), summing to 62 min.", "phonopy, phonon spectrum and thermal properties from given force constants (6 atoms): 2 s on 4 vCPUs (AMD EPYC).", "phonopy, phonon density of states from given force constants (6 atoms): 1 s on 4 vCPUs (AMD EPYC).", "phonopy, phonon dispersion from given force constants (6 atoms): 1 s on 4 vCPUs (AMD EPYC).", "Together these used 17 vCPU-hours."]}}